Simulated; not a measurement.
{"formula": "Mn3Bi2Se2", "space_group": "C2/m", "property": "Bader charges", "method": {"name": "r²SCAN, with Bader's analysis of the density", "program": "our DFT code", "known_error": "In our tests on over 100 crystals, our DFT code's and VASP's mean charges of an element differed by 0.01 e in the median, and by about 0.3 e at most, in perchlorates, where our DFT code's match a calculation with all the electrons."}, "notes": ["A Bader charge is not an oxidation state: in a salt it's usually smaller, and in an alloy it also counts how the atoms share the space.", "Our own script averages the atoms' charges, and gives any maximum of the density on a bond between two like atoms of a non-metal or metalloid to those atoms.", "Electrons between the atoms, as in an electride, count as an atom's unless the density has a maximum there.", "The values leave out spin–orbit coupling.", "The remaining notes are on the crystal's structure and ground state.", "r²SCAN can give a metal moments that are too large, or that the real one lacks, and can choose the wrong order.", "r²SCAN's large moments on Mn made several metals' volumes over 5% too large in our tests."], "structure": {"cell": {"a": 12.278, "b": 8.536, "c": 8.664, "beta": 133.63}, "sites": [["Mn", "4e", 0.25, 0.25, 0], ["Mn", "4g", 0, 0.2294, 0], ["Mn", "4i", 0.4848, 0, 0.7151], ["Bi", "4i", 0.2511, 0, 0.2449], ["Bi", "4i", 0.2841, 0, 0.7958], ["Se", "8j", 0.023, 0.2127, 0.3054]], "relaxed_in": "r²SCAN", "starting_structure": "a guess, made by putting other elements into another crystal's structure, and relaxing or resizing it with learned potentials"}, "values": {"mean_charges_e": {"Mn": 0.79, "Bi": -0.33, "Se": -0.86}, "mean_basin_volumes_Å3": {"Mn": 13.7, "Bi": 33.1, "Se": 28.6}}, "ground_state": {"method": "r²SCAN", "program": "our DFT code", "energy_above_hull_meV_per_atom": 176, "magnetic_order": "ferromagnetic"}, "notes_on_the_results": {"notes": ["The remaining notes are on the crystal's structure and ground state.", "Spin–orbit coupling takes the ground state's density of states at the Fermi level from 0.30 to 0.36 per eV per atom."]}, "run_times": {"this_property": ["Our DFT code, r²SCAN single point with Bader charges (14 atoms, 256 k-points, spin-polarised): 90 s on 16 vCPUs (Intel Xeon)."]}}